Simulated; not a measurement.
{"material": "R-3m NaInSe₂(10-14) on P-43m Cu₃TaSe₄(100)", "family": "junctions of semiconductors and insulators", "design": {"substrate": "Cu3TaSe4", "film": "NaInSe2", "fit": 1}, "method": "One abrupt interface between two stoichiometric slabs in vacuum, at 0 K, with the film strained to the substrate. Indices are on the axes of each space group's standard setting. Each crystal was relaxed beforehand in r²SCAN+rVV10 in VASP. The learned potential PET-MAD ranked its faces and endings, and with D3 chose the arrangement, and but for magnetic metals and some other magnets set the film's thinning and inner displacements and each slab's far face, which DFT holds as they are. r²SCAN+rVV10 in our DFT code (PAW, 480 eV, dipole correction) relaxed up to 6 Å on each side of the interface, and the same atoms of each slab alone, for up to three pairs of endings. The values are those of the pair with the highest work of separation less the cost of its two cuts, which is the potential's less what the bare slabs gain in DFT. That pair's bare substrate is then looked up in a table, made once beforehand, of the slabs that this library's calculations relaxed for the same cut of that face. The lowest in the same cell and on the same k-mesh is taken, unless one on another mesh, or in a smaller cell that tiles this one, is clearly lower. Any with more paired anions is passed over. The table's slab is run as it stands, in this cell and on this k-mesh, and here it's 0.20 J/m² lower than the search's own. So the work of separation, the substrate's bare levels and the dipole are that slab's. The bare film is the search's own, and may not be its lowest. The field that carries the joined cell's band edges to the interface is still fitted with the search's own slab. Band edges are those of the unstrained bulk crystals in HSE06, plus any spin–orbit shift, lined up by the atoms' potentials in each slab's middle, and followed to the interface along any field there. The spin–orbit shifts of Cu₃TaSe₄ and NaInSe₂ are from r²SCAN in VASP.", "check_against_measurements": {"summary": "The valence offsets were compared with published measurements on 103 pairs, whatever face was measured, and the conduction offsets on 40, many of them derived from measured gaps. They were 0.91 and 0.93 eV off (root mean square). Half of the valence offsets were within 0.38 eV, but 19 missed by over 1 eV, and the worst by 3.9 eV. Sorted afterwards, those with a face that is said to be made neutral by a partly filled plane, or with a warning of a field, did no better than predicting no change, and those with a gap of over 6 eV were about 1.2 eV off. The work and the dipole are unchecked. About a fifth of the library was added after this comparison: most of its magnets, ordered alloys and semimetals, every crystal of over 24 atoms, and those with Pr, Nd or a noble gas.", "properties": {"valence offset": {"bar": "missed, with a mean error in a change of 0.92 eV, against a bar of 0.35 and 1.76 for predicting no change", "least_change_taken_as_resolved": "0.95 eV"}, "conduction offset": {"bar": "missed, with a mean error in a change of 0.70 eV, against a bar of 0.35 and 1.42 for predicting no change", "least_change_taken_as_resolved": "0.95 eV"}}}, "known_limit": "Our DFT code often warns that a k-mesh, which is shifted off Γ, lacks the crystal's symmetry. For 107 bulk crystals with that warning, the HSE06 gaps were within 0.1 eV of VASP's. Its effect on the slabs is untested.", "warnings": ["Nothing tests how far the two crystals would react in time, or whether this interface could be grown. Other faces, endings or oxygen contents can give very different values."], "caution": "Some of these results are doubtful; see the notes after them.", "substrate": {"formula": "Cu3TaSe4", "space_group": "P-43m", "lattice_lengths_A": [5.619, 5.619, 5.619], "face": "(100)", "cells_in_the_ending": 2, "outer_planes_before_relaxing": "Cu, Se₄ at 1.4 Å, Cu₄Ta₂ at 2.8 Å", "on_the_relaxed_bare_face": "each element's outermost atom lies at a depth of 0.0 Å for Se, 1.4 Å for Cu and 1.5 Å for Ta", "hse06_gap_eV": 2.39, "r2scan_rvv10_gap_without_spin_orbit_coupling_eV": 1.74, "spin_orbit_coupling_included": true, "bare_ionisation_energy_eV": 6.19, "bare_electron_affinity_eV": 3.8}, "film": {"formula": "NaInSe2", "space_group": "R-3m", "lattice_lengths_A": [3.979, 3.979, 20.692], "face": "(10-14)", "cells_in_the_ending": 1, "outer_planes_before_relaxing": "NaInSe₂, NaInSe₂ at 3.0 Å", "on_the_relaxed_bare_face": "each element's outermost atom lies at a depth of 0.0 Å for Se, 0.2 Å for Na and 0.5 Å for In", "note": "The lattice lengths are the unstrained crystal's, and the bare levels the strained film's.", "hse06_gap_eV": 1.78, "r2scan_rvv10_gap_without_spin_orbit_coupling_eV": 1.46, "spin_orbit_coupling_included": true, "bare_ionisation_energy_eV": 5.65, "bare_electron_affinity_eV": 3.87}, "fit": "2 cells of NaInSe₂(10-14) on 2 of Cu₃TaSe₄(100), with [1-210] along [011], in 63.2 Å² and 128 atoms; the film is strained by −0.1% and −4.1% in the plane and +1.5% along its normal", "values": {"valence_offset_eV": -0.2, "conduction_offset_eV": -0.81, "work_of_separation_J_per_m2": 0.54, "shortest_distance_across_A": 2.5, "interface_dipole_eV": -0.74, "alignment": "staggered (type II), with the lower conduction edge in NaInSe₂ and the higher valence edge in Cu₃TaSe₄"}, "standard_errors": {}, "definitions": {"valence_offset_eV": "The film's valence edge less the substrate's.", "conduction_offset_eV": "The film's conduction edge less the substrate's.", "work_of_separation_J_per_m2": "The energy to part the interface into two relaxed slabs, with the film still strained.", "shortest_distance_across_A": "The shortest distance between an atom of the substrate and one of the film.", "interface_dipole_eV": "How far joining raises the film's levels against the substrate's, from where a common vacuum level puts them."}, "search": ["the learned potential PET-MAD, with D3's dispersion, relaxed 32 placings, and has a work of separation of 0.79 J/m² for this one, against its own bare slabs", "Cu₃TaSe₄(100) is made neutral by a partly filled outer plane, and ends, before relaxing and in 2 cells of its face, in Cu, Se₄ at 1.4 Å, Cu₄Ta₂ at 2.8 Å", "NaInSe₂ ends, before relaxing and in one cell of its face, in NaInSe₂, NaInSe₂ at 3.0 Å"], "other_endings": [], "bonding": "shortest distance across 2.50 Å (Se–Cu, the film's atom first); contacts within 1.17 times their covalent radii and 0.7 Å of both atoms' shortest: Se–Cu 3.2 per nm² at 2.50–2.51 Å, In–Cu 1.6 per nm² at 2.66 Å, Na–Se 3.2 per nm² at 2.95–3.15 Å, Na–Cu 1.6 per nm² at 2.96 Å", "structure": {"cell_A": [[5.619, 5.619, 0.0], [-5.619, 5.619, 0.0], [0.0, 0.0, 57.6]], "symbols": "Cu Se Se Se Se Cu Cu Ta Cu Cu Ta Se Se Se Se Cu Cu Se Se Se Se Cu Cu Ta Cu Cu Ta Se Se Se Se Cu Cu Se Se Se Se Cu Cu Ta Cu Cu Ta Se Se Se Se Cu Cu Se Se Se Se Cu Cu Ta Cu Cu Ta Se Se Se Se Cu Se Na In Se Se Na In Se Se Na In Se Se Na In Se Se Na In Se Se Na In Se Se Na In Se Se Na In Se Se Na In Se Se Na In Se Se Na In Se Se Na In Se Se Na In Se Se Na In Se Se Na In Se Se Na In Se", "substrate_atoms": 64, "positions_from_the_learned_potential_A": [[2.8, 2.81, 6.6], [4.24, 4.24, 7.73], [1.37, 1.38, 7.73], [-1.39, 4.23, 7.69], [1.39, 7.01, 7.69], [0.0, 8.36, 9.12], [2.74, 5.62, 9.12], [2.81, 2.81, 9.17], [-0.0, 2.87, 9.12], [-2.76, 5.61, 9.12], [2.81, 8.43, 9.02], [1.39, 4.22, 10.56], [-1.4, 7.01, 10.56], [1.41, 9.82, 10.49], [4.2, 7.03, 10.48], [-2.81, 8.43, 11.92], [2.81, 8.43, 11.92], [4.22, 4.22, 13.32], [-4.22, 7.02, 13.32], [-1.4, 4.22, 13.32], [1.4, 7.02, 13.32], [-0.0, 8.43, 14.73], [2.81, 5.62, 14.73], [-2.81, 8.43, 14.73], [0.0, 2.81, 14.73], [-2.81, 5.62, 14.73], [2.81, 8.43, 14.73], [1.4, 4.22, 16.14], [-1.4, 7.02, 16.14], [-4.22, 4.22, 16.14], [-1.4, 1.4, 16.14], [-2.81, 8.43, 17.54], [2.81, 8.43, 17.54], [4.22, 4.22, 18.94], [-4.22, 7.02, 18.94], [-1.4, 4.22, 18.94], [1.4, 7.02, 18.94], [-0.0, 8.43, 20.35], [2.81, 5.62, 20.35], [-2.81, 8.43, 20.35], [0.0, 2.81, 20.35], [-2.81, 5.62, 20.35], [2.81, 8.43, 20.35], [1.4, 4.22, 21.76], [-1.4, 7.02, 21.76], [-4.22, 4.22, 21.76], [-1.4, 1.4, 21.76], [-2.8, 8.43, 23.17], [-2.8, 2.82, 23.14], [4.21, 4.21, 24.58], [1.42, 1.42, 24.58], [-1.39, 4.23, 24.51], [1.4, 7.02, 24.51], [0.01, 8.4, 25.94], [2.77, 5.62, 25.94], [2.82, 2.82, 26.04], [0.01, 2.86, 25.95], [-2.77, 5.62, 25.94], [-2.8, 2.81, 25.91], [1.37, 4.26, 27.37], [-1.36, 6.99, 27.34], [-4.21, 4.22, 27.32], [-1.36, 1.37, 27.29], [-2.75, 2.8, 28.65], [3.27, 7.97, 51.0], [3.38, 5.05, 50.76], [0.65, 7.77, 50.46], [-2.11, 7.73, 50.61], [0.57, 7.85, 47.8], [3.46, 7.78, 47.92], [0.62, 10.61, 47.84], [3.53, 4.9, 47.72], [0.65, 10.58, 45.04], [0.73, 7.7, 44.93], [3.54, 4.89, 44.92], [0.82, 4.82, 44.81], [3.57, 4.85, 42.13], [-4.78, 4.78, 42.02], [-1.97, 1.97, 42.01], [0.93, 7.52, 41.9], [3.68, 7.55, 39.22], [3.76, 4.68, 39.1], [0.95, 7.48, 39.1], [-1.77, 7.41, 38.99], [0.98, 7.44, 36.31], [-1.75, 1.76, 36.19], [-4.56, 4.56, 36.19], [3.96, 4.5, 36.08], [-4.56, 4.57, 33.4], [1.15, 7.31, 33.23], [3.95, 4.45, 33.29], [1.21, 4.42, 33.21], [3.93, 4.51, 30.51], [-4.46, 4.46, 30.45], [-1.56, 1.58, 30.73], [1.35, 7.15, 30.21], [0.46, 5.16, 51.0], [0.57, 2.24, 50.76], [-2.16, 4.96, 50.46], [-4.92, 4.92, 50.61], [-2.24, 5.04, 47.8], [0.65, 4.97, 47.92], [-2.19, 7.8, 47.84], [0.72, 2.09, 47.72], [-2.16, 7.77, 45.04], [-2.08, 4.89, 44.93], [0.73, 2.08, 44.92], [-1.99, 2.01, 44.81], [0.76, 2.04, 42.13], [-1.97, 7.59, 42.02], [0.84, 4.78, 42.01], [-1.88, 4.71, 41.9], [0.87, 4.74, 39.22], [0.95, 1.87, 39.1], [-1.86, 4.67, 39.1], [-4.58, 4.6, 38.99], [-1.83, 4.63, 36.31], [1.06, 4.57, 36.19], [-1.75, 7.37, 36.19], [1.15, 1.69, 36.08], [-1.73, 7.36, 33.39], [-1.68, 4.48, 33.24], [1.18, 1.68, 33.29], [-1.59, 1.6, 33.35], [1.12, 1.71, 30.51], [-1.58, 7.22, 30.28], [1.19, 4.44, 30.45], [-1.52, 4.29, 30.22]], "relaxed_positions_A": [[2.8, 2.81, 6.6], [4.24, 4.24, 7.73], [1.37, 1.38, 7.73], [-1.39, 4.23, 7.69], [1.39, 7.01, 7.69], [0.0, 8.36, 9.12], [2.74, 5.62, 9.12], [2.81, 2.81, 9.17], [-0.0, 2.87, 9.12], [-2.76, 5.61, 9.12], [2.81, 8.43, 9.02], [1.39, 4.22, 10.56], [-1.4, 7.01, 10.56], [1.41, 9.82, 10.49], [4.2, 7.03, 10.48], [-2.81, 8.43, 11.92], [2.81, 8.43, 11.92], [4.22, 4.22, 13.32], [-4.22, 7.02, 13.32], [-1.4, 4.22, 13.32], [1.4, 7.02, 13.32], [0.0, 8.43, 14.73], [2.81, 5.62, 14.73], [-2.81, 8.43, 14.73], [0.0, 2.81, 14.73], [-2.81, 5.62, 14.73], [2.81, 8.43, 14.73], [1.4, 4.22, 16.14], [-1.4, 7.02, 16.14], [-4.22, 4.22, 16.14], [-1.4, 1.4, 16.14], [-2.81, 8.43, 17.54], [2.81, 8.43, 17.54], [4.22, 4.22, 18.94], [-4.22, 7.02, 18.94], [-1.4, 4.22, 18.94], [1.4, 7.02, 18.94], [0.0, 8.43, 20.35], [2.81, 5.62, 20.35], [-2.81, 8.43, 20.35], [0.0, 2.81, 20.35], [-2.81, 5.62, 20.35], [2.81, 8.43, 20.35], [1.4, 4.22, 21.76], [-1.4, 7.02, 21.76], [-4.22, 4.22, 21.76], [-1.4, 1.4, 21.76], [-2.81, 8.43, 23.18], [-2.81, 2.81, 23.13], [4.21, 4.22, 24.57], [1.41, 1.42, 24.57], [-1.39, 4.23, 24.51], [1.4, 7.02, 24.51], [0.01, 8.4, 25.94], [2.77, 5.62, 25.95], [2.81, 2.82, 26.02], [0.01, 2.86, 25.95], [-2.77, 5.62, 25.94], [-2.8, 2.81, 25.9], [1.38, 4.25, 27.38], [-1.37, 7.0, 27.34], [-4.2, 4.21, 27.33], [-1.37, 1.38, 27.3], [-2.76, 2.79, 28.68], [3.24, 7.99, 51.03], [3.36, 5.07, 50.79], [0.63, 7.79, 50.49], [-2.14, 7.75, 50.64], [0.55, 7.87, 47.83], [3.44, 7.8, 47.95], [0.6, 10.63, 47.87], [3.5, 4.92, 47.75], [0.63, 10.6, 45.07], [0.71, 7.72, 44.96], [3.52, 4.91, 44.96], [0.8, 4.84, 44.84], [3.55, 4.87, 42.16], [-4.8, 4.8, 42.05], [-1.99, 1.99, 42.04], [0.9, 7.54, 41.93], [3.66, 7.57, 39.25], [3.74, 4.7, 39.14], [0.93, 7.5, 39.13], [-1.8, 7.43, 39.02], [0.96, 7.46, 36.34], [-1.77, 1.78, 36.23], [-4.58, 4.58, 36.22], [3.93, 4.52, 36.11], [-4.56, 4.57, 33.42], [1.14, 7.31, 33.24], [3.94, 4.45, 33.31], [1.2, 4.43, 33.23], [3.94, 4.5, 30.52], [-4.45, 4.46, 30.46], [-1.56, 1.57, 30.73], [1.34, 7.15, 30.23], [0.43, 5.18, 51.03], [0.55, 2.26, 50.79], [-2.18, 4.98, 50.49], [-4.94, 4.94, 50.64], [-2.26, 5.07, 47.83], [0.63, 4.99, 47.95], [-2.21, 7.82, 47.87], [0.69, 2.11, 47.75], [-2.18, 7.79, 45.07], [-2.1, 4.91, 44.96], [0.71, 2.1, 44.96], [-2.01, 2.03, 44.84], [0.74, 2.06, 42.16], [-1.99, 7.61, 42.05], [0.82, 4.8, 42.04], [-1.9, 4.73, 41.93], [0.85, 4.76, 39.25], [0.93, 1.89, 39.14], [-1.88, 4.69, 39.13], [-4.61, 4.62, 39.02], [-1.85, 4.65, 36.34], [1.04, 4.59, 36.23], [-1.77, 7.39, 36.22], [1.12, 1.71, 36.11], [-1.73, 7.36, 33.41], [-1.68, 4.49, 33.25], [1.18, 1.69, 33.31], [-1.59, 1.6, 33.36], [1.13, 1.7, 30.52], [-1.58, 7.22, 30.27], [1.2, 4.43, 30.45], [-1.51, 4.3, 30.24]], "largest_force_eV_per_A": 0.015}, "notes_on_the_results": {"warnings": ["Cu₃TaSe₄'s bare levels, and so the dipole, are those of its partly filled plane, and may be far from a real surface's. So may the line-up, where the crystals hardly bond.", "Alone, the slab of Cu₃TaSe₄ has rearranged, moving an atom of Cu by 4.0 Å. Its bare levels are that slab's, and the work is measured against it.", "The method joins the film to the table's slab again only where under 0.5 J/m² of work is left, so this joined cell is the search's own, and may not be the lowest. A lower one would have a higher work, and could have another line-up and dipole.", "The comparison with measurements had each search's own bare slabs and joined cell, so it doesn't test a work that is found this way."]}, "run_times": ["structure search with the learned potential PET-MAD and D3 (128 atoms): 215 s on 16 vCPUs (AMD EPYC).", "r²SCAN+rVV10 potentials and edges of a bulk crystal in our DFT code, 2 runs (4 to 8 atoms): 5 to 10 s each on 16 vCPUs (AMD EPYC).", "HSE06 band edges of a bulk crystal in our DFT code, 2 runs (4 to 8 atoms): 7 to 12 s each on 16 vCPUs (AMD EPYC).", "r²SCAN+rVV10 relaxation of a slab in our DFT code, 3 runs (64 to 128 atoms): 82 to 199 s each on 16 vCPUs (AMD EPYC, Intel Xeon).", "r²SCAN+rVV10 single point of a slab in our DFT code, 3 runs (64 to 128 atoms): 139 to 769 s each on 16 vCPUs (Intel Xeon).", "r²SCAN+rVV10 single point of the table's slab in our DFT code (64 atoms): 102 s on 16 vCPUs (AMD EPYC).", "HSE06 band edges of Cu₃TaSe₄, at listed points and over the zone, in our DFT code (8 atoms): 18 s on 16 vCPUs (AMD EPYC).", "HSE06 band edges of NaInSe₂, at listed points and over the zone, in our DFT code (4 atoms): 18 s on 16 vCPUs (AMD EPYC)."]}